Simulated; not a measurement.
{"series": "Wet etching by water, helped by HF, with 3 further water molecules: M(OH)₂ with two M′H₃ groups, one of which leaves", "what_changes": "the elements M and M′", "about": "These values are gathered from the members' own records, and the series may have further members that aren't given here. A pair of members is compared in the methods that have both. The methods disagree on it if two put it in opposite orders, each by more than any stated margin, and it's otherwise too close to tell if one is within that margin. Signs are counted likewise. A percentage is null where the mean size is within the margin. Agreement between methods doesn't show that they're right.", "quantities": [{"quantity": "the free-energy barrier at 25 °C, in kJ/mol, as the largest rise from the separate reactants, their complex or an intermediate", "methods_and_checks": ["Each cluster is a free molecule, whose name gives the bond that breaks after a dash, or as atoms 1 and 2 of its SMILES, and one step's rate isn't a film's etch rate. The functionals' values are def2-TZVPD single points by PySCF 2.15.1, in SMD water unless another continuum is named, on B3LYP-D4's structures, which a learned potential proposed, and with B3LYP-D4's vibrations. Any CCSD(T) is Psi4 1.11's DLPNO, with MP2's correction to the basis limit and ωB97M-V's solvation. The separate reactants are the cluster alone, and the etchant with its waters, each at 1 mol/L but for water, which is pure. Every method's barrier is along the path whose top is the lowest found by ωB97M-V, though it may start from a minimum beside that path, and every method's highest free energy is on that same path, which needn't be the lowest by the other methods. These calculations missed their check against measurements. ωB97M-V's barriers are 13 kJ/mol (17%) off on average for molecules in water, and order 49 of 53 clearly different pairs rightly, but its differences are about as far off as the measured ones are large. Against films' etch rates it's 27 kJ/mol (30%) off for Si, Ge and their compounds, and 44 (54%) too low for metals' oxides. It orders only 24 of 35 clear pairs of films rightly, and wrongly makes nitride faster than silica in dilute HF, and Ge slower than Si in H₂O₂.", "Water's own path also runs in such a bath, so a barrier above water's doesn't mean that this etchant slows the step."], "members": [{"member": "Si(SiH₃)(OH)₂–SiH₃", "note": "Direct.", "ωB97M-V": 99.2, "PBE0-D3(BJ)": 95.5, "r²SCAN-D4": 90.5, "LC-ωPBE-D3(BJ)": 113.3, "CCSD(T)": 112.9, "ωB97M-V in C-PCM": 112.5}, {"member": "Si(GeH₃)(OH)₂–GeH₃", "note": "Direct.", "ωB97M-V": 85.8, "PBE0-D3(BJ)": 81.5, "r²SCAN-D4": 73.0, "LC-ωPBE-D3(BJ)": 100.0, "ωB97M-V in C-PCM": 90.3}, {"member": "Ge(SiH₃)(OH)₂–SiH₃", "note": "Direct.", "ωB97M-V": 162.3, "PBE0-D3(BJ)": 154.5, "r²SCAN-D4": 150.7, "LC-ωPBE-D3(BJ)": 172.7, "ωB97M-V in C-PCM": 165.9}, {"member": "Ge(GeH₃)(OH)₂–GeH₃", "note": "Direct.", "ωB97M-V": 147.5, "PBE0-D3(BJ)": 139.3, "r²SCAN-D4": 129.9, "LC-ωPBE-D3(BJ)": 160.6, "ωB97M-V in C-PCM": 166.5}], "agreement": {"margin": 4.0, "all methods": {"on_each_member's_sign": {"agree": 4, "disagree": 0}, "on_each_pair's_order": {"agree": 5, "disagree": 0, "too_close_to_tell": 1}}, "PBE0-D3(BJ) against ωB97M-V": {"on_each_member's_sign": {"agree": 4, "disagree": 0}, "on_each_pair's_order": {"agree": 6, "disagree": 0}, "mean_difference": -6.0, "mean_absolute_difference_as_percent_of_the_mean_size": 4.9, "mean_absolute_difference_in_changes_between_members_as_percent_of_their_mean_size": 6.1}, "r²SCAN-D4 against ωB97M-V": {"on_each_member's_sign": {"agree": 4, "disagree": 0}, "on_each_pair's_order": {"agree": 6, "disagree": 0}, "mean_difference": -12.7, "mean_absolute_difference_as_percent_of_the_mean_size": 10.2, "mean_absolute_difference_in_changes_between_members_as_percent_of_their_mean_size": 10.0}, "LC-ωPBE-D3(BJ) against ωB97M-V": {"on_each_member's_sign": {"agree": 4, "disagree": 0}, "on_each_pair's_order": {"agree": 6, "disagree": 0}, "mean_difference": 12.9, "mean_absolute_difference_as_percent_of_the_mean_size": 10.5, "mean_absolute_difference_in_changes_between_members_as_percent_of_their_mean_size": 4.5}, "ωB97M-V in C-PCM against ωB97M-V": {"on_each_member's_sign": {"agree": 4, "disagree": 0}, "on_each_pair's_order": {"agree": 5, "disagree": 0, "too_close_to_tell": 1}, "mean_difference": 10.1, "mean_absolute_difference_as_percent_of_the_mean_size": 8.2, "mean_absolute_difference_in_changes_between_members_as_percent_of_their_mean_size": 19.8}}}, {"quantity": "the path's highest free energy above the separate reactants at 25 °C, in kJ/mol", "methods_and_checks": ["Each cluster is a free molecule, whose name gives the bond that breaks after a dash, or as atoms 1 and 2 of its SMILES, and one step's rate isn't a film's etch rate. The functionals' values are def2-TZVPD single points by PySCF 2.15.1, in SMD water unless another continuum is named, on B3LYP-D4's structures, which a learned potential proposed, and with B3LYP-D4's vibrations. Any CCSD(T) is Psi4 1.11's DLPNO, with MP2's correction to the basis limit and ωB97M-V's solvation. The separate reactants are the cluster alone, and the etchant with its waters, each at 1 mol/L but for water, which is pure. Every method's barrier is along the path whose top is the lowest found by ωB97M-V, though it may start from a minimum beside that path, and every method's highest free energy is on that same path, which needn't be the lowest by the other methods. These calculations missed their check against measurements. ωB97M-V's barriers are 13 kJ/mol (17%) off on average for molecules in water, and order 49 of 53 clearly different pairs rightly, but its differences are about as far off as the measured ones are large. Against films' etch rates it's 27 kJ/mol (30%) off for Si, Ge and their compounds, and 44 (54%) too low for metals' oxides. It orders only 24 of 35 clear pairs of films rightly, and wrongly makes nitride faster than silica in dilute HF, and Ge slower than Si in H₂O₂.", "Water's own path also runs in such a bath, so a barrier above water's doesn't mean that this etchant slows the step."], "members": [{"member": "Si(SiH₃)(OH)₂–SiH₃", "ωB97M-V": 99.2, "PBE0-D3(BJ)": 95.5, "r²SCAN-D4": 90.5, "LC-ωPBE-D3(BJ)": 113.3, "CCSD(T)": 112.9, "ωB97M-V in C-PCM": 112.5}, {"member": "Si(GeH₃)(OH)₂–GeH₃", "ωB97M-V": 85.8, "PBE0-D3(BJ)": 81.5, "r²SCAN-D4": 73.0, "LC-ωPBE-D3(BJ)": 100.0, "ωB97M-V in C-PCM": 90.3}, {"member": "Ge(SiH₃)(OH)₂–SiH₃", "ωB97M-V": 162.3, "PBE0-D3(BJ)": 154.5, "r²SCAN-D4": 150.7, "LC-ωPBE-D3(BJ)": 172.7, "ωB97M-V in C-PCM": 165.9}, {"member": "Ge(GeH₃)(OH)₂–GeH₃", "ωB97M-V": 147.5, "PBE0-D3(BJ)": 139.3, "r²SCAN-D4": 129.9, "LC-ωPBE-D3(BJ)": 160.6, "ωB97M-V in C-PCM": 166.5}], "agreement": {"margin": 4.0, "all methods": {"on_each_member's_sign": {"agree": 4, "disagree": 0}, "on_each_pair's_order": {"agree": 5, "disagree": 0, "too_close_to_tell": 1}}, "PBE0-D3(BJ) against ωB97M-V": {"on_each_member's_sign": {"agree": 4, "disagree": 0}, "on_each_pair's_order": {"agree": 6, "disagree": 0}, "mean_difference": -6.0, "mean_absolute_difference_as_percent_of_the_mean_size": 4.9, "mean_absolute_difference_in_changes_between_members_as_percent_of_their_mean_size": 6.1}, "r²SCAN-D4 against ωB97M-V": {"on_each_member's_sign": {"agree": 4, "disagree": 0}, "on_each_pair's_order": {"agree": 6, "disagree": 0}, "mean_difference": -12.7, "mean_absolute_difference_as_percent_of_the_mean_size": 10.2, "mean_absolute_difference_in_changes_between_members_as_percent_of_their_mean_size": 10.0}, "LC-ωPBE-D3(BJ) against ωB97M-V": {"on_each_member's_sign": {"agree": 4, "disagree": 0}, "on_each_pair's_order": {"agree": 6, "disagree": 0}, "mean_difference": 12.9, "mean_absolute_difference_as_percent_of_the_mean_size": 10.5, "mean_absolute_difference_in_changes_between_members_as_percent_of_their_mean_size": 4.5}, "ωB97M-V in C-PCM against ωB97M-V": {"on_each_member's_sign": {"agree": 4, "disagree": 0}, "on_each_pair's_order": {"agree": 5, "disagree": 0, "too_close_to_tell": 1}, "mean_difference": 10.1, "mean_absolute_difference_as_percent_of_the_mean_size": 8.2, "mean_absolute_difference_in_changes_between_members_as_percent_of_their_mean_size": 19.8}}}]}